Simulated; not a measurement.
{"capacitor": "A film of wurtzite AlN (0001), 8 cation planes thick, at the polar bulk's lattice, between MoSi₂(110) electrodes, polarised upwards, with one N vacancy in the outermost layer at the bottom face", "model": "It's a periodic stack at 0 K, which starts as one domain with abrupt, coherent interfaces, though the search may move their outermost anions. One slab of the electrode joins the film's top to the next image's bottom, which shorts the capacitor. The cell's area is 74.9 Å², each plane has 9 of the film's cations, and the electrodes are strained onto it. Unless a change is named, the film starts stoichiometric, in whole bilayers. Polarisation is counted from the flat, layered form's, so it points to the metal-polar face.", "method": "Plane-wave PAW DFT in VASP 6.6.1 at 520 eV, with 2 irreducible k-points, Gaussian smearing of 0.15 eV and no spin. For each face the learned potential PET-MAD proposed structures, from a basin-hopping search of the registry and the outermost atoms' places, at one orientation of the electrode. Where it found several low ones, they were ranked by three DFT steps each, in a film of 6 cation planes whose middle was held as in the bulk. The whole stack's atoms and its third cell vector were then relaxed in r²SCAN+rVV10, with PET-MAD proposing the steps. Every other method is a single point on that structure. In that relaxed stack PET-MAD tried 9 anions to take. After three DFT steps its best starts had 0.00 eV, 0.38 eV and 0.00 eV (from the unrelaxed site) over the one that was relaxed in r²SCAN+rVV10, as a neutral cell. The defect repeats every 75 Å² (1.3×10¹⁴ cm⁻²), with its nearest image 9.3 Å away. A defect can trade electrons with the electrodes, and a charged one is then a sheet of charge, which can cost more than a dilute one would. The N goes to N₂ at 0 K, with no zero-point energy or correction of the molecule's binding. Where atoms took each other's sites, the defect is given where it ended. The emptied site is carried with the cation planes beside it. The bands' shifts are those of the electrostatic potential at the cations. A barrier is the distance from the Fermi level to the film's band edge, extrapolated to its outermost cations along the straight line of the electrostatic potential at its middle's atoms, whose slope is the field. In a polar (001) fluorite that line is fitted with a tail from each face, which falls to 31% a plane, so its field is the one that the middle would have without the faces' distortions. r²SCAN+rVV10's edges are those of a crystal that repeats the film's middle, on a Γ-centred mesh and without spin–orbit coupling. A layer's offset is null where it lacks a fifth or more of the bulk's anions.", "known_errors": "These energies have no measured values to be checked against. Faces of nearly the same energy can have very different barriers, and the search can miss a lower one. Between HfO₂, Hf₀.₅Zr₀.₅O₂ and ZrO₂ on one electrode, beyond the usual shift between those films, 30% of the barriers differed by over 0.25 eV (14% of their mean), and the worst by 2.5 eV, which can reverse the change on switching. So such a difference may come from the face that was found, and not from the film or electrode.", "numerical_checks": "The relaxation took 4 DFT points, and left a largest force of 0.022 eV/Å. A single point with spin ended with no moment over 0.05 µB.", "the_film's_bulk": {"lattice": "stress-free", "atoms_in_its_cell": 4, "that_cell's_r²SCAN+rVV10_edges_A": [3.101, 3.101, 4.968], "angles_deg": [90.0, 90.0, 120.0], "gaps_eV": {"r²SCAN+rVV10": 4.93, "PBEsol": 4.22, "LDA": 4.32, "RPBE": 4.34, "TASK": 6.01, "HSE06": 5.67}, "the_polar_phase's_r²SCAN+rVV10_polarisation_across_the_film_uC_per_cm2": 135.2, "its_PBEsol_optical_permittivity": 4.7}, "the_electrodes": {"crystal": "tetragonal MoSi₂", "face": "MoSi₂(110)", "r²SCAN+rVV10_bulk_a_b_c_A": [3.198, 3.198, 7.811], "principal_strains_to_fit_the_film_percent": [3.1, 2.8], "atomic_planes": 5, "atoms_in_its_first_plane": {"Mo": 4, "Si": 8}}, "energy_to_make_it_eV": {"r²SCAN+rVV10": 3.72, "PBEsol": 3.26, "LDA": 3.69, "RPBE": 2.77, "the_methods_agree_in_sign": "yes", "PBEsol_on_a_finer_k-mesh": 3.23}, "without_the_defect": {"outcome": "It stays polar, with 100% of the bulk's polarisation across its middle.", "r²SCAN+rVV10_barriers_at_the_bottom_and_top_eV": {"for_electrons": [2.79, 2.72], "for_holes": [2.13, 2.21]}, "r²SCAN+rVV10_upward_field_MV_per_cm": -0.4}, "r²SCAN+rVV10_surroundings": {"the_emptied_site": {"height_above_the_bottom_cation_plane_A": -0.34, "its_nearest_atoms_before_A": "Si 1.80; Al 1.86; Al 1.87; Al 1.88; Al 2.86; N 2.92; N 2.93; N 2.95", "and_after_A": "Si 1.56; Al 1.86; Al 1.88; Al 1.90; Al 2.86; N 2.86; N 2.87; N 2.89"}, "electrons_that_the_electrode's_own_atoms_gain_at_the_bottom_and_top_by_Bader": [1.88, 0.01], "cation_planes_from_the_bottom": {"height_A": [0.0, 2.49, 4.97, 7.46, 9.94, 12.43, 14.92, 17.44], "cations'_offset_above_their_layer's_anions_A": [0.56, 0.59, 0.59, 0.59, 0.59, 0.59, 0.59, 0.62], "that_offset_in_the_bulk_A": [0.59, 0.59, 0.59, 0.59, 0.59, 0.59, 0.59, 0.59], "states_at_the_Fermi_level_per_eV_and_cation": [0.0058, 0.00035, 3.5e-05, 1.1e-05, 4.6e-05, 0.00061, 0.0067, 0.021], "cations'_mean_Bader_charge_e": [2.36, 2.4, 2.4, 2.4, 2.4, 2.4, 2.4, 2.25], "that_offset_without_the_defect_A": [0.57, 0.59, 0.59, 0.59, 0.59, 0.59, 0.59, 0.62], "the_defect's_shift_of_the_bands_against_the_Fermi_level_eV": [-0.28, -0.23, -0.2, -0.16, -0.11, -0.07, -0.03, 0.0]}}, "r²SCAN+rVV10_structure": {"formula": "Al72N71Mo20Si40", "cell_A": [[9.302, 0.0, 0.0], [-4.651, 8.056, 0.0], [3.045, 0.464, 31.677]], "only_these_atoms_are_printed": "those within 4.5 Å of the defect", "the_emptied_site_x_y_z_A": [-1.5, 6.25, -0.34], "atoms_x_y_z_A": "Mo -0.30 4.16 -2.81; Mo 1.98 0.31 -2.81; Si 4.45 0.60 -2.30; Si 1.03 6.29 -2.28; Si 6.52 3.92 -2.28; Si 5.32 6.23 -2.26; Si -1.54 6.22 -1.89; N 1.59 0.88 -0.57; N 0.03 3.55 -0.57; N 4.74 6.28 -0.53; N 1.54 6.22 -0.52; N 4.66 0.89 -0.50; N 6.29 3.55 -0.49; Al 0.01 0.04 -0.05; Al -1.47 2.59 -0.02; Al 3.09 0.05 0.04; Al 1.58 8.04 0.04; Al 0.05 5.26 0.05; Al -3.06 5.33 0.09; N -4.62 8.05 1.88; N -1.50 2.64 1.90; N -1.51 8.02 1.91; N 0.02 5.35 1.92; N 1.58 8.03 1.93; N -3.05 5.35 1.94; Al 1.58 0.89 2.46; Al 0.05 3.54 2.47; Al 4.68 6.27 2.49; Al 4.69 0.88 2.50; Al 1.60 6.24 2.50; Al 6.26 3.54 2.50; Al -1.51 6.25 2.53"}, "notes_on_the_results": {"doubts": ["In this stack, the bottom electrode's plane 1, counted from the film, rearranged, with atoms 0.9 Å (rms) from its crystal's sites.", "In the capacitor that it's compared with, the bottom electrode's plane 1, counted from the film, rearranged, with atoms 0.9 Å (rms) from its crystal's sites."]}, "run_times": ["r²SCAN+rVV10 relaxation of the film's bulk crystal in VASP (4 atoms): 126 s on 32 vCPUs (AMD EPYC).", "r²SCAN+rVV10, PBEsol, LDA, RPBE, TASK band edges of the film's bulk crystal in VASP (4 atoms): 22 s on 32 vCPUs (AMD EPYC).", "HSE06 band edges of the film's bulk crystal in VASP (4 atoms): 49 s on 32 vCPUs (AMD EPYC).", "r²SCAN+rVV10 Berry phases and PBEsol optical permittivity of the film's bulk crystal in VASP (4 atoms): 206 s on 32 vCPUs (Intel Xeon).", "r²SCAN+rVV10 relaxation of an electrode's bulk crystal in VASP (6 atoms): 698 s on 16 vCPUs (AMD EPYC).", "r²SCAN+rVV10 relaxation and single points of a molecule in VASP (2 atoms): 178 s on 16 vCPUs (AMD EPYC).", "search for an interface's structure with the learned potential PET-MAD, 2 runs (132 atoms): 439 to 641 s each on 32 vCPUs (AMD EPYC, Intel Xeon).", "first relaxation of a capacitor with the learned potential PET-MAD, 5 runs (168 to 204 atoms): 22 to 25 s each on 8 vCPUs (AMD EPYC, Intel Xeon).", "r²SCAN+rVV10 relaxation of a capacitor in VASP, with steps from PET-MAD, 8 runs (168 to 204 atoms): 1,047 to 2,375 s each on 32 vCPUs (AMD EPYC, Intel Xeon).", "search for a defect's site with the learned potential PET-MAD, 2 runs (204 atoms): 66 to 82 s each on 32 vCPUs (AMD EPYC).", "r²SCAN+rVV10 single point of a capacitor in VASP, with Bader charges by critic2, 2 runs (203 to 204 atoms): 537 to 706 s each on 32 vCPUs (AMD EPYC).", "PBEsol, LDA, RPBE single points of a capacitor in VASP, 2 runs (203 to 204 atoms): 802 to 804 s each on 32 vCPUs (AMD EPYC).", "PBEsol single point of a capacitor in VASP, 2 runs (203 to 204 atoms): 596 to 716 s each on 32 vCPUs (AMD EPYC).", "r²SCAN+rVV10 single point of a capacitor with spin in VASP, 2 runs (203 to 204 atoms): 1,129 to 1,697 s each on 32 vCPUs (AMD EPYC, Intel Xeon).", "TASK single point of a capacitor in VASP (204 atoms): 653 s on 32 vCPUs (Intel Xeon).", "r²SCAN+rVV10 band edges and Berry phase of a crystal that repeats the film's middle in VASP (4 atoms): 67 s on 32 vCPUs (AMD EPYC)."]}